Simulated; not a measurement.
{"film": "amorphous In–Ga oxide (In:Ga = 1:1)", "defect": "one F in place of an O", "series": "F atoms in place of O in amorphous In–Ga oxide (In:Ga = 1:1), from site to site", "method": "Plane-wave PAW DFT in our DFT code, at the one k-point (¼, ¼, ¼) and at the film's own fixed lattice. r²SCAN found the structures, with the middle of a smooth cutoff at 330 eV in the searches and then at 540 eV. HSE06, DD-PBE0 and HISS are single points at those structures, at 510 eV. DD-PBE0 has 1/ε∞ = 0.275 of exact exchange, by the film's calculated ε∞, and HISS is a double range-separated hybrid. An even number of electrons was relaxed without spin, and then tested for a lower magnetic state in r²SCAN, but not in the hybrids. \"HSE06, relaxed\" is no single point, but has each structure converged again in HSE06. At each charge DFT relaxed starting structures about the site. Where a first round of those gave a form of the wanted sort, with an even number of electrons, a learned potential proposed more. The lowest form of that sort was taken, which needn't be the lowest in the cell. Where hops were searched, it then settled, step by step, into any lower minimum that it reaches with its charge kept, either over less than 0.2 eV or, if that minimum is no hop away, by a way no higher than its lowest hop. The film wasn't annealed about it. At +1 it's the ion F⁻ at the chosen O's site, or within 2.5 Å of it. At −1, r²SCAN searched for a form that traps two further electrons on metals, of which one lies within 4.2 Å of that site or of the ion. Where there is none, or the level (+1/−1) lies over the conduction edge, it's a shallow donor as far as this search shows, and any such trap is at most metastable. Its starts had the ion at or beside its site, so that form and level are for an ion that has had no time to diffuse away. Parting into a neutral vacancy and a distant ion is often lower, and is estimated apart, where both were calculated. That adds the vacancy's formation energy to that of the added ion that is its cell's lowest in r²SCAN, with no interaction or barrier. Charge 0 wasn't searched, since all three traps of one electron that we tested gave it to the band in a larger cell. A hop moves the defect by over 1.5 Å, or changes which anions are bonded to each other. It keeps its charge all the way, and in r²SCAN has a barrier back of at least 0.15 eV. Ways on which the charge leaves for a band weren't aimed at, and don't count. A move of under 2.5 Å counts only if the ion both loses a metal and gains one. Changing places with an O was hardly searched. A hop may only cross the void that it's in, and leaving that can take several times as much, so the lowest doesn't show how mobile it is. Its hops were aimed at places between the film's atoms. Most leave its own site vacant, though an O may move in. Those by way of a second vacancy, which may be far lower, weren't searched. A hop's barrier is r²SCAN's highest saddle over the start, with no zero-point energy or correction for images. Where it has several, those within 0.1 eV of that one were tested too, and some lower ones, as where its prefactor is large. Its rate adds the waiting time over any of them that lengthens the wait by a quarter or more in some method. An untested one may still be the slowest. A rate is along that one way, and counts no time in any minimum but the start. A hop's end may fall further. A single hop may be undone, so these aren't the activation energies of diffusion. Climbing-image nudged elastic bands (NEBs) ran towards the likeliest neighbouring minima. A saddle was sought at each hump, and any that converged was relaxed down both sides, until saddles, or NEBs with no hump, joined the two ends, or a few rounds had run. The lowest hops found are given, with each sort of end in turn. Rates are from harmonic transition-state theory with quantum modes and no thermal expansion, times Skodje and Truhlar's tunnelling factor for a parabolic barrier. A prefactor is one saddle's rate divided by exp(−barrier/kT), so it includes the zero-point energy, which the barrier leaves out. Every method's rate has r²SCAN's prefactor, in which any other mode within 15 cm⁻¹ of zero counts as 15. The modes are the whole cell's, at the lower cutoff. Structures and charges are r²SCAN's. A way that was still unjoined after a few rounds of NEBs was dropped, unless those put it under every joined hop, in which case more were run. In, Ga and Zn count as bonded to O, F or N within 2.65, 2.35 and 2.5 Å, and to Cl within 0.35 more. Two anions are bonded within 2.1 Å, or 2.3 with Cl. A metal's count of O leaves out an added O₂. Its bond to O is broken or made if it passes that length by 0.15 Å on both sides.", "film's_making": "The film is modelled by 8 cubic, periodic and stoichiometric cells of 180 atoms, with no surface and no hydrogen of their own. A learned potential cooled each from a melt, at 10 K/ps from 1,900 to 700 K, at no pressure. r²SCAN relaxed the cells to zero pressure, though a cube keeps a shear stress of about 1 GPa, and aged them: it put a vacancy (neutral, and +2) or a proton at each O, or a hydride beside each metal atom, relaxed, undid that and relaxed again, and kept any form that was over 0.04 eV lower with no O–O or metal–metal bond. A wider search can still find lower ones. A sputtered or ALD film isn't made so, and its structure may differ.", "known_errors": "At 14 sites of seven such defects in two compositions, r²SCAN's search was repeated with about twice the starts and paths. Two, of F and Cl in an O's place, found lower starts and hadn't ended. Of the others' 14 lowest barriers, eight stayed within 0.05 eV, and six fell, by 3 to 23%, so a lower hop is often missed. Converged again in cells four times as large, in r²SCAN at the lower cutoff, 13 barriers moved by 0.06 eV (root mean square; 4% of their mean), and one of them by about 20%. Another, which moves 26 atoms, didn't converge there. At the same structures, 94 r²SCAN barriers, none of them O₂'s, differed in VASP by 0.05 eV (root mean square; 4% of their mean), and the oxide ion's by 9%. Against the RPA at the same structures, 131 barriers of F, Cl, N₂ and the oxide ion differed by 8% in r²SCAN, 4% in HSE06, 5% in DD-PBE0 and 14% in HISS (root mean squares, over their mean of 1.3 eV). These defects' prefactors weren't tested, and nor was the harmonic approximation.", "lab_check": "We know of no measured barrier or rate that is surely this defect's, so these values are unchecked.", "cell": {"atoms": "In36 Ga36 O108", "side_Å": 13.31, "film's_density_g/cm³": 6.02}, "site": "cell 4, site 163 (In3), an O that was chosen at random, apart from its cell's others", "charges": [{"charge": "+1", "start": {"it_is": "a fluoride ion", "its_anions": [{"atom": "F", "its_metals_(and_how_many_O_each_has)": "In at 2.13 Å (4 O), In at 2.18 Å (4 O), In at 2.31 Å (5 O)", "Bader_charge_e": -0.79}]}, "search": "18 relaxations at neighbouring places, 12 NEBs and 14 saddles, some of which may be the same", "hops": [{"hop": "F moves to another place", "its_move_Å": 1.94, "its_metals": {"kept": "In", "lost": "In2", "gained": "InGa"}, "from_its_site_at_the_start_and_the_end_Å": [0.1, 1.9], "an_O_ends_within_1_Å_of_where_it_was": true, "saddles_on_the_way": 1, "film's_change": {"furthest_move": "F by 1.94 Å", "move_over_0.5_Å": "1 F, 3 O and 1 In", "bonds_broken": "3 In–O and 1 Ga–O", "bonds_made": "2 In–O"}, "saddle": {"its_unstable_mode_moves_most": "O", "its_anions": [{"atom": "F", "its_metals_(and_how_many_O_each_has)": "In at 2.19 Å (4 O), In at 2.28 Å (5 O), In at 2.59 Å (4 O)", "Bader_charge_e": -0.8}], "moving_O's_metals": "In at 2.08 Å (5 O), In at 2.10 Å (5 O), In at 2.32 Å (6 O), In at 2.54 Å (4 O)", "atoms_within_3.5_Å_of_the_moving_O_xyz": "O 0.00 0.00 0.00; In 1.20 0.42 -1.65; In 0.89 0.04 1.90; In -2.24 -0.23 -0.54; In 0.21 -2.51 -0.28; F 2.08 -1.40 -0.59; O -1.09 -0.12 -2.45; O -1.74 -2.09 0.17; O -0.22 -1.58 2.52; O 1.82 1.85 1.58; O -2.61 -0.09 1.62; O -0.43 1.59 3.06; O 3.03 -0.41 1.69"}, "end": {"it_is": "a fluoride ion", "its_anions": [{"atom": "F", "its_metals_(and_how_many_O_each_has)": "Ga at 2.10 Å (4 O), In at 2.26 Å (4 O), In at 2.27 Å (4 O)", "Bader_charge_e": -0.81}]}, "end_over_the_start_eV": {"r²SCAN": 1.07, "HSE06": 1.04, "DD-PBE0": 1.05, "HISS": 1.12, "HSE06, relaxed": 1.02}, "barrier_eV": {"r²SCAN": 1.36, "HSE06": 1.42, "DD-PBE0": 1.44, "HISS": 1.56, "HSE06, relaxed": 1.41}, "barrier's_range_across_methods": {"eV": 0.2, "percent_of_their_mean": 14}, "notes": ["It has no rates, as the start or the saddle has another imaginary mode, or the saddle none."]}], "barriers_of_the_other_hops_that_were_found,_in_r²SCAN_at_the_lower_cutoff_eV": [1.46, 1.82, 2.09, 2.77, 3.21], "notes": ["r²SCAN's search also met a minimum 0.59 eV under the start, with the defect 3.2 Å away and 3 of the atoms moved by over 0.5 Å."]}], "note_on_the_runs": "A run of rough relaxations has up to four, with the time of all and the steps of the longest.", "run_times": ["rough r²SCAN relaxations of a search, in our DFT code, 5 runs (180 atoms): 409 to 1,710 s each on 4 vCPUs (AMD EPYC, Intel Xeon).", "rough r²SCAN bands, with their saddles and descents, in our DFT code, 12 runs (180 atoms): 391 to 10,488 s each on 4 vCPUs (AMD EPYC, AMD EPYC 9755, Intel Xeon).", "r²SCAN saddle search and single point, in our DFT code (180 atoms): 357 s on 8 vCPUs (AMD EPYC).", "single points in HSE06, DD-PBE0, HISS, with the search for lower states, in our DFT code, 2 runs (180 atoms): 41 to 57 s each on one H100.", "HSE06 saddle search and single point, in our DFT code (180 atoms): 32 s on one H100.", "r²SCAN relaxation and single point, in our DFT code (180 atoms): 296 s on 8 vCPUs (AMD EPYC 9755).", "HSE06 relaxation and single point, in our DFT code (180 atoms): 25 s on one H100.", "the whole cell's rough r²SCAN force constants, by finite differences, in our DFT code, 2 runs (180 atoms): 234 to 249 s each on one H100."]}